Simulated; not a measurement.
{"formula": "Zr3Ir7Si4", "space_group": "C2/m", "property": "orbital make-up of the electronic states", "method": {"name": "r²SCAN, with Löwdin's projections of the states", "program": "our DFT code", "known_error": "In our tests on 61 crystals, our DFT code and VASP agreed within 0.05 eV on a centre and 1 point on a share nine times in ten, but another choice of orbitals often changes a share by 10 to 60% of itself, and typically moves a centre by 0.1 eV, or by 0.3 for an early metal's d and 0.7 for a metal's p."}, "notes": ["Our DFT code projects the states on free atoms' orbitals, made orthogonal by Löwdin's method, and our own script averages over energy, so counts and shares are approximate.", "A shell's centre is the mean energy of the middle 80% of its filled states, over all its element's atoms, and its marks are the means around their 10% and 90% points. Its count includes its share of the bonds, so a formally empty shell has one too.", "Energies are from the Fermi level, and states are counted down to −12 eV, or −17 for Zr 4d and Si 3p. A shell may have gaps between its marks, so its centre is a mean and needn't be a level. Weight in a distant band can pull a mark far out, and the centre too.", "Densities of states are of both spins, and are converged to about 5%, except beside narrow peaks and in dips. Those at the Fermi level are averaged over about 0.1 eV, so beside a steep edge they take in its tail.", "The rest of the states lies in shells that aren't named, such as most elements' outer s, or in no orbital, as between the atoms. Most metals' empty p shells aren't projected on, so their neighbours' counts and shares take in part of that weight.", "These states are calculated without spin–orbit coupling, which would split Ir 5d."], "values": {"filled_shells": {"Zr 4d": {"electrons_per_atom": 3.0, "centre_eV": -3.08, "lower_mark_eV": -7.1, "upper_mark_eV": -0.6}, "Ir 5d": {"electrons_per_atom": 8.0, "centre_eV": -3.62, "lower_mark_eV": -6.2, "upper_mark_eV": -1.3}, "Si 3p": {"electrons_per_atom": 2.9, "centre_eV": -4.78, "lower_mark_eV": -7.2, "upper_mark_eV": -1.5}}, "states_at_the_fermi_level_per_eV_per_atom": 0.38, "mean_states_per_eV_per_atom_in_ranges_from_the_fermi_level": {"−1.5 to 0 eV": 0.55, "−0.3 to 0 eV": 0.33, "0 to 0.3 eV": 0.42, "0 to 1.5 eV": 0.43}, "shares_at_the_fermi_level_percent": {"Ir 5d": 46, "Zr 4d": 30, "Si 3p": 12, "the rest": 11}, "states_at_the_fermi_level_per_eV_per_atom_of_its_element": {"Zr 4d": 0.53, "Ir 5d": 0.35, "Si 3p": 0.16}}, "structure": {"cell": {"a": 14.677, "b": 3.922, "c": 8.97, "beta": 123.72}, "sites": [["Zr", "2a", 0, 0, 0], ["Zr", "4i", 0.327, 0, 0.3319], ["Ir", "2c", 0, 0, 0.5], ["Ir", "4i", 0.1642, 0, 0.429], ["Ir", "4i", 0.3055, 0, 0.9584], ["Ir", "4i", 0.4928, 0, 0.7202], ["Si", "4i", 0.1133, 0, 0.835], ["Si", "4i", 0.3328, 0, 0.7267]], "relaxed_in": "r²SCAN", "starting_structure": "a guess, made by putting other elements into another crystal's structure, and relaxing or resizing it with learned potentials"}, "ground_state": {"method": "r²SCAN", "program": "our DFT code", "energy_above_hull_meV_per_atom": 0, "magnetic_order": "none"}, "notes_on_the_results": {"notes": ["Within 1.5 eV of the Fermi level the density of states, per eV and atom and averaged over about 0.1 eV, is highest (0.89) at −1.30 eV. Within 1.5 eV of the Fermi level it is lowest (0.31) at +1.05 eV."]}, "run_times": {"this_property": ["Our DFT code, r²SCAN single point with density of states (14 atoms, 10×10×10 k-mesh, 18×18×18 k-mesh for the density of states): 4.3 min on 16 vCPUs (AMD EPYC)."]}}